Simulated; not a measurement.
{"material": "I4mm BaSrTi₂O₆(110) [perovskite (100)] on P-4m2 AlGaAs₂(001) [zincblende (100)]", "family": "junctions of semiconductors and insulators", "design": {"substrate": "AlGaAs2", "film": "BaSrTi2O6", "fit": 1}, "method": "One abrupt interface between two stoichiometric slabs in vacuum, at 0 K, with the film strained to the substrate. Indices are on the axes of each space group's standard setting. Each crystal was relaxed beforehand in r²SCAN+rVV10 in VASP. The learned potential PET-MAD ranked its faces and endings, and with D3 chose the arrangement, and but for magnetic metals and some other magnets set the film's thinning and inner displacements and each slab's far face, which DFT holds as they are. r²SCAN+rVV10 in our DFT code (PAW, 480 eV, dipole correction) relaxed up to 6 Å on each side of the interface, and the same atoms of each slab alone, for up to three pairs of endings. The values are those of the pair with the highest work of separation less the cost of its two cuts, which is the potential's less what the bare slabs gain in DFT. A further search with PET-MAD and D3 then tried AlGaAs₂(001) with endings that keep alternate atoms of a plane, as on a chessboard. Its best pair of endings was relaxed in the same way, with its next if that was within 0.5 J/m², unless the potential put them over 1.5 J/m² behind the first search's best. They're ranked against single points of the first search's leading pair on that build, whose relaxed bare film they use where they share it. In that ranking the cuts' costs are from the bare slabs' DFT energies, with the potential's allowance for one face of a slab having relaxed more than the other. Any lead of under 0.4 J/m² then counts as a tie, as does one against a further pair that rests on the cost of a slab whose two faces are unlike. Band edges are those of the unstrained bulk crystals in HSE06, plus any spin–orbit shift, lined up by the atoms' potentials in each slab's middle, and followed to the interface along any field there. The spin–orbit shifts of AlGaAs₂ and BaSrTi₂O₆ are from r²SCAN in VASP.", "check_against_measurements": {"summary": "The valence offsets were compared with published measurements on 103 pairs, whatever face was measured, and the conduction offsets on 40, many of them derived from measured gaps. They were 0.91 and 0.93 eV off (root mean square). Half of the valence offsets were within 0.38 eV, but 19 missed by over 1 eV, and the worst by 3.9 eV. Sorted afterwards, those with a face that is said to be made neutral by a partly filled plane, or with a warning of a field, did no better than predicting no change, and those with a gap of over 6 eV were about 1.2 eV off. The work and the dipole are unchecked. About a fifth of the library was added after this comparison: most of its magnets, ordered alloys and semimetals, every crystal of over 24 atoms, and those with Pr, Nd or a noble gas.", "properties": {"valence offset": {"bar": "missed, with a mean error in a change of 0.92 eV, against a bar of 0.35 and 1.76 for predicting no change", "least_change_taken_as_resolved": "0.95 eV"}, "conduction offset": {"bar": "missed, with a mean error in a change of 0.70 eV, against a bar of 0.35 and 1.42 for predicting no change", "least_change_taken_as_resolved": "0.95 eV"}}}, "known_limit": "Our DFT code often warns that a k-mesh, which is shifted off Γ, lacks the crystal's symmetry. For 107 bulk crystals with that warning, the HSE06 gaps were within 0.1 eV of VASP's. Its effect on the slabs is untested.", "warnings": ["Under this face, AlGaAs₂'s ordered cell has planes with unlike shares of Ga and Al, where a random alloy's are alike. So its bare levels and the values belong to this ordering and ending, and needn't be the alloy's.", "AlGaAs₂ is a small ordered cell, which stands for a crystal whose mixed atoms are usually disordered. Its gap and band edges may differ from a random one's by a few tenths of an eV.", "BaSrTi₂O₆ is a small ordered cell, which stands for a crystal whose mixed atoms are usually disordered. Its gap and band edges may differ from a random one's by a few tenths of an eV.", "Nothing tests how far the two crystals would react in time, or whether this interface could be grown. Other faces, endings or oxygen contents can give very different values."], "caution": "Some of these results are doubtful; see the notes after them.", "substrate": {"formula": "AlGaAs2", "space_group": "P-4m2", "lattice_lengths_A": [3.996, 3.996, 5.672], "face": "(001)", "cells_in_the_ending": 2, "outer_planes_before_relaxing": "Al, As₂ at 1.4 Å, Ga₂ at 2.8 Å", "on_the_relaxed_bare_face": "each element's outermost atom lies at a depth of 0.0 Å for Al, 0.0 Å for As and 1.5 Å for Ga", "hse06_gap_eV": 1.75, "r2scan_rvv10_gap_without_spin_orbit_coupling_eV": 1.46, "spin_orbit_coupling_included": true, "bare_ionisation_energy_eV": 5.23, "bare_electron_affinity_eV": 3.48}, "film": {"formula": "BaSrTi2O6", "space_group": "I4mm", "lattice_lengths_A": [5.577, 5.577, 7.928], "face": "(110)", "cells_in_the_ending": 1, "outer_planes_before_relaxing": "Ti₂O₄, BaSrO₂ at 2.0 Å", "on_the_relaxed_bare_face": "each element's outermost atom lies at a depth of 0.0 Å for O, 0.1 Å for Ti, 1.8 Å for Sr and 1.9 Å for Ba", "note": "The lattice lengths are the unstrained crystal's, and the bare levels the strained film's.", "hse06_gap_eV": 3.31, "r2scan_rvv10_gap_without_spin_orbit_coupling_eV": 2.23, "spin_orbit_coupling_included": true, "bare_ionisation_energy_eV": 7.25, "bare_electron_affinity_eV": 3.94}, "fit": "1 cell of BaSrTi₂O₆(110) on 2 of AlGaAs₂(001), in 31.9 Å² and 82 atoms; the film is strained by +1.3% and +0.8% in the plane and −0.4% along its normal", "values": {"valence_offset_eV": -2.54, "conduction_offset_eV": -0.98, "work_of_separation_J_per_m2": 1.78, "shortest_distance_across_A": 1.75, "interface_dipole_eV": -0.52, "alignment": "staggered (type II), with the lower conduction edge in BaSrTi₂O₆ and the higher valence edge in AlGaAs₂"}, "standard_errors": {"work_of_separation_J_per_m2": 0.22, "valence_offset_eV": 0.08, "conduction_offset_eV": 0.08, "interface_dipole_eV": 1.6, "shortest_distance_across_A": 0.06}, "definitions": {"valence_offset_eV": "The film's valence edge less the substrate's.", "conduction_offset_eV": "The film's conduction edge less the substrate's.", "work_of_separation_J_per_m2": "The energy to part the interface into two relaxed slabs, with the film still strained.", "shortest_distance_across_A": "The shortest distance between an atom of the substrate and one of the film.", "interface_dipole_eV": "How far joining raises the film's levels against the substrate's, from where a common vacuum level puts them.", "standard_errors": "Rough allowances for tied endings, a field in a slab, charge in r²SCAN's bands or a semimetal's gap on the k-mesh. They aren't statistical, and leave out the method's own error."}, "search": ["the learned potential PET-MAD, with D3's dispersion, relaxed 32 placings of 2 pairs of endings in its first search and 48 more in its further one, and has a work of separation of 1.76 J/m² for the reported placing", "AlGaAs₂(001) is made neutral by a partly filled outer plane, and ends, before relaxing and in 2 cells of its face, in Al, As₂ at 1.4 Å, Ga₂ at 2.8 Å", "BaSrTi₂O₆ ends, before relaxing and in one cell of its face, in Ti₂O₄, BaSrO₂ at 2.0 Å", "AlGaAs₂'s indices are on its ordered cell's axes, and its (001) is the (100) face of its parent zincblende", "BaSrTi₂O₆'s indices are on its ordered cell's axes, and its (110) is the (100) face of its parent perovskite"], "other_endings": ["in the same functional, on the earlier build, with AlGaAs₂ ending in Ga, As₂ at 1.4 Å, Al₂ at 2.8 Å, which ranks 0.16 J/m² behind: valence offset −2.46 eV, conduction offset −0.91 eV, dipole −0.39 eV and work of separation 1.33 J/m², with a bare ionisation energy of 5.21 eV for AlGaAs₂ and O–Ga nearest across (its joined cell's furthest atom, of Ga, moved 0.71 Å; less sure, for a rearranged bare slab)", "in the same DFT with BaSrTi₂O₆ ending in BaSrO₂, Ti₂O₄ at 2.0 Å, which ranks 0.32 J/m² behind: valence offset −2.70 eV, conduction offset −1.14 eV, dipole −3.71 eV and work of separation 1.46 J/m², with a bare ionisation energy of 4.22 eV for BaSrTi₂O₆ and O–Al nearest across (its joined cell's furthest atom, of Al, moved 0.55 Å; less sure, for a rearranged bare slab)", "in the same functional, on the earlier build, with AlGaAs₂ ending in Ga, As₂ at 1.4 Å, Al₂ at 2.8 Å and BaSrTi₂O₆ ending in BaSrO₂, Ti₂O₄ at 2.0 Å, which ranks 0.41 J/m² behind: valence offset −2.39 eV, conduction offset −0.83 eV, dipole −3.35 eV and work of separation 1.09 J/m², with a bare ionisation energy of 5.21 eV for AlGaAs₂, a bare ionisation energy of 4.24 eV for BaSrTi₂O₆ and O–Ga nearest across (its joined cell's furthest atom, of Ga, moved 0.63 Å; less sure, for a rearranged bare slab)", "in the potential alone with AlGaAs₂ ending in As, Ga₂ at 1.4 Å, As₂ at 2.8 Å and BaSrTi₂O₆ ending in BaSrO₂, Ti₂O₄ at 2.0 Å, from a further search, which ranks 1.34 J/m² behind there; it didn't go on to DFT"], "bonding": "shortest distance across 1.75 Å (O–Al, the film's atom first); contacts within 1.17 times their covalent radii and 0.7 Å of both atoms' shortest: O–Al 3.1 per nm² at 1.75 Å, Ti–As 6.3 per nm² at 2.75 Å", "structure": {"cell_A": [[3.996, 3.996, 0.0], [-3.996, 3.996, 0.0], [0.0, 0.0, 53.76]], "symbols": "Al As As Ga Ga As As Al Al As As Ga Ga As As Al Al As As Ga Ga As As Al Al As As Ga Ga As As Al Ba Sr O O O Ti Ti O O O Ba Sr O O O Ti Ti O O O Ba Sr O O O Ti Ti O O O Ba Sr O O O Ti Ti O O O Ba Sr O O O Ti Ti O O O", "substrate_atoms": 32, "positions_from_the_learned_potential_A": [[2.0, 2.01, 6.81], [2.0, 4.31, 6.76], [-2.0, 3.7, 6.76], [0.0, 0.0, 8.26], [0.0, 4.0, 8.26], [-0.01, 6.0, 9.72], [0.01, 2.0, 9.72], [2.0, 2.0, 11.12], [-2.0, 2.0, 11.12], [2.0, 4.0, 12.54], [-2.0, 4.0, 12.54], [0.0, 0.0, 13.96], [0.0, 4.0, 13.96], [0.0, 5.99, 15.38], [0.0, 2.0, 15.38], [2.0, 2.0, 16.8], [-2.0, 2.0, 16.8], [2.0, 4.0, 18.21], [-2.0, 4.0, 18.21], [0.0, 0.0, 19.63], [0.0, 4.0, 19.63], [0.0, 5.99, 21.05], [0.0, 2.0, 21.05], [-2.0, 5.98, 22.47], [-2.0, 2.0, 22.45], [1.99, 4.01, 23.85], [-2.0, 3.98, 23.87], [-0.02, 0.02, 25.3], [0.01, 4.02, 25.3], [-0.24, 6.01, 26.72], [0.24, 2.01, 26.72], [-2.0, 2.05, 27.48], [1.95, 3.83, 47.0], [-2.07, 3.8, 46.72], [-0.01, 1.88, 47.0], [0.07, 5.95, 47.0], [2.02, 5.86, 45.06], [-0.08, 1.8, 45.12], [-0.07, 5.81, 45.12], [-0.01, 7.89, 45.07], [-0.01, 3.9, 45.12], [-1.98, 5.87, 45.12], [-2.04, 3.84, 43.07], [1.93, 3.81, 43.08], [0.0, 5.89, 43.11], [0.05, 1.93, 43.1], [-1.95, 5.89, 41.16], [-0.09, 5.8, 41.16], [-0.09, 1.8, 41.16], [0.02, 3.92, 41.17], [0.03, 7.91, 41.15], [2.04, 5.89, 41.16], [1.96, 3.84, 39.19], [-2.06, 3.81, 39.19], [0.01, 1.9, 39.2], [0.04, 5.91, 39.2], [2.04, 5.89, 37.23], [-0.09, 1.8, 37.23], [-0.09, 5.8, 37.23], [0.02, 7.91, 37.24], [0.03, 3.92, 37.22], [-1.95, 5.89, 37.23], [-2.04, 3.84, 35.27], [1.94, 3.81, 35.27], [0.01, 5.9, 35.27], [0.04, 1.91, 35.27], [-1.96, 5.89, 33.28], [-0.08, 5.78, 33.34], [-0.08, 1.78, 33.34], [0.01, 3.92, 33.32], [0.02, 7.92, 33.31], [2.04, 5.87, 33.35], [1.98, 3.86, 31.35], [-2.02, 3.72, 31.31], [-0.1, 1.93, 31.36], [0.11, 5.93, 31.36], [2.0, 5.92, 29.22], [0.13, 1.71, 29.48], [-0.14, 5.71, 29.48], [0.03, 7.93, 29.47], [-0.04, 3.94, 29.47], [-2.0, 5.84, 29.59]], "relaxed_positions_A": [[2.0, 2.01, 6.81], [2.0, 4.31, 6.76], [-2.0, 3.7, 6.76], [0.0, 0.0, 8.26], [0.0, 4.0, 8.26], [-0.01, 6.0, 9.72], [0.01, 2.0, 9.72], [2.0, 2.0, 11.12], [-2.0, 2.0, 11.12], [2.0, 4.0, 12.54], [-2.0, 4.0, 12.54], [0.0, 0.0, 13.96], [0.0, 4.0, 13.96], [0.0, 5.99, 15.38], [0.0, 2.0, 15.38], [2.0, 2.0, 16.8], [-2.0, 2.0, 16.8], [2.0, 4.0, 18.21], [-2.0, 4.0, 18.21], [0.0, 0.0, 19.63], [0.0, 4.0, 19.63], [0.0, 5.99, 21.05], [0.0, 2.0, 21.05], [-2.0, 5.99, 22.47], [-2.0, 2.0, 22.46], [2.0, 4.01, 23.87], [-2.0, 3.99, 23.88], [-0.01, 0.03, 25.31], [0.01, 4.02, 25.31], [-0.25, 6.01, 26.73], [0.25, 2.02, 26.73], [-2.0, 2.07, 27.49], [1.95, 3.83, 47.0], [-2.07, 3.79, 46.72], [-0.01, 1.87, 47.0], [0.08, 5.94, 47.0], [2.02, 5.86, 45.06], [-0.07, 1.8, 45.12], [-0.07, 5.8, 45.12], [-0.01, 7.89, 45.07], [-0.0, 3.89, 45.11], [-1.98, 5.86, 45.12], [-2.03, 3.84, 43.07], [1.93, 3.81, 43.08], [0.01, 5.88, 43.1], [0.06, 1.93, 43.1], [-1.95, 5.89, 41.16], [-0.09, 5.79, 41.16], [-0.09, 1.8, 41.16], [0.03, 3.91, 41.17], [0.03, 7.91, 41.15], [2.05, 5.89, 41.16], [1.96, 3.84, 39.19], [-2.06, 3.81, 39.19], [0.01, 1.9, 39.19], [0.04, 5.91, 39.19], [2.05, 5.89, 37.23], [-0.09, 1.8, 37.23], [-0.09, 5.79, 37.23], [0.03, 7.91, 37.24], [0.03, 3.91, 37.22], [-1.95, 5.89, 37.23], [-2.03, 3.84, 35.27], [1.94, 3.81, 35.27], [0.01, 5.9, 35.27], [0.04, 1.91, 35.27], [-1.95, 5.89, 33.28], [-0.08, 5.77, 33.32], [-0.09, 1.78, 33.33], [0.02, 3.92, 33.32], [0.02, 7.91, 33.31], [2.04, 5.87, 33.35], [1.98, 3.85, 31.33], [-2.02, 3.72, 31.3], [-0.09, 1.93, 31.36], [0.11, 5.92, 31.36], [2.0, 5.91, 29.23], [0.13, 1.7, 29.47], [-0.14, 5.69, 29.47], [0.03, 7.92, 29.47], [-0.04, 3.93, 29.46], [-2.0, 5.82, 29.6]], "largest_force_eV_per_A": 0.011}, "notes_on_the_results": {"warnings": ["AlGaAs₂'s bare levels, and so the dipole, are those of its partly filled plane, and may be far from a real surface's. So may the line-up, where the crystals hardly bond.", "Alone, the slab of AlGaAs₂ has rearranged, moving an atom of Al by 1.3 Å. Its bare levels are that slab's, and the work is measured against it.", "Another arrangement ties with the reported one, so its values could have come first.", "The comparison with measurements was made on an earlier build than this pair's runs, and wasn't repeated on theirs."]}, "run_times": ["structure search with the learned potential PET-MAD and D3 (82 atoms): 339 s on 16 vCPUs (AMD EPYC).", "r²SCAN+rVV10 potentials and edges of a bulk crystal in our DFT code, 2 runs (4 to 10 atoms): 7 to 10 s each on 16 vCPUs (AMD EPYC, Intel Xeon).", "HSE06 band edges of a bulk crystal in our DFT code, 2 runs (4 to 10 atoms): 9 to 11 s each on 16 vCPUs (AMD EPYC).", "r²SCAN+rVV10 relaxation of a slab in our DFT code, 5 runs (32 to 82 atoms): 36 to 672 s each on 16 vCPUs (AMD EPYC, Intel Xeon).", "r²SCAN+rVV10 single point of a slab in our DFT code, 5 runs (32 to 82 atoms): 21 to 157 s each on 16 vCPUs (Intel Xeon).", "structure search with the learned potential PET-MAD and D3 (82 atoms): 411 s on 16 vCPUs (AMD EPYC).", "r²SCAN+rVV10 single point of a slab in our DFT code, 7 runs (32 to 82 atoms): 26 to 643 s each on 8 vCPUs (AMD EPYC, Intel Xeon).", "potentials and band edges of a bulk crystal in our DFT code, in r²SCAN+rVV10, 2 runs (4 to 10 atoms): 7 to 9 s each on 16 vCPUs (AMD EPYC, Intel Xeon).", "r²SCAN+rVV10 relaxation of a slab in our DFT code, 2 runs (82 atoms): 432 to 653 s each on 16 vCPUs (Intel Xeon).", "r²SCAN+rVV10 relaxation of a slab in our DFT code, 2 runs (32 to 50 atoms): 48 to 71 s each on 8 vCPUs (AMD EPYC).", "energies of bare slabs, with their faces cut and relaxed, in the learned potential PET-MAD with D3, 2 runs (32 to 50 atoms): 26 to 48 s each on 4 vCPUs (AMD EPYC).", "HSE06 band edges of AlGaAs₂, at listed points and over the zone, in our DFT code (4 atoms): 11 s on 16 vCPUs (AMD EPYC).", "HSE06 band edges of BaSrTi₂O₆, at listed points and over the zone, in our DFT code (10 atoms): 16 s on 16 vCPUs (AMD EPYC)."]}